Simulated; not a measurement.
{"property": "how strain changes a point defect's energies", "host": "4H-SiC", "formula": "SiC", "defect": "Al on a site of Si paired with a vacancy of C", "symbol": "Al_Si–v_C", "method": "Plane-wave PAW DFT, in a supercell of 400 sites with one k-point at Γ, Gaussian smearing of 0.01 eV and no symmetry, at 0 K and without vibrations, dispersion or spin–orbit coupling. Each charge starts from its own lowest site, structure and spin, which a search of many sites, rebonded shapes and random moves had found in r²SCAN and HSE06, without strain and with an older build. HSE06 relaxed the atoms to 0.005 eV/Å without strain, and to 0.01 at each strain of the series. DD-r²SCAN and r²SCAN each moved the atoms again, without strain. Each method has its own lattice and elastic constants, and its cutoff's middle is 390 eV in HSE06, 450 eV in DD-r²SCAN and 450 eV in r²SCAN. DD-r²SCAN is a dielectric-dependent global hybrid on r²SCAN, whose 15.1% of exact exchange is the inverse of r²SCAN's optical permittivity. G₀W₀ gives only the slope of the host's gap, on r²SCAN's orbitals and lattice and among 6×6×2 k-points. Each relaxed cell was searched for lower electronic states, with an open shell's net spin held. A strained one starts from the unstrained structure and magnetic order, so another form may come lower under strain. Dipoles come from the stress less the perfect supercell's, averaged over the defect's own symmetry. Charged formation energies have Kumagai and Oba's correction, with r²SCAN's static permittivity and its slope in the strain. Their dipoles take the band edge's own slope, in place of the program's estimated offset.", "known_error": "Against measurements, and as a share of their mean size, HSE06 missed the volumes of 12 dopants in Si, Ge, GaAs and diamond by 20% on average, the pressure shifts of 16 levels in Si, Ge, GaAs and InP by 19%, and the traceless dipoles of 6 defects in Si and diamond by 26%, with every clear sign right. Most of those levels' shifts are largely the band's own. No other host was checked, and so no oxide or nitride.", "definitions": "Strain and stress are positive in tension. The conventional cell's a lies along x and its b in the plane of x and y, and tensors are listed as xx, yy, zz, yz, xz and xy. The elastic dipole is minus the formation energy's slope in the strain, with the atoms' chemical potentials fixed. The relaxation volume is that energy's slope in the pressure, where 1 Å³ is 6.24 meV/GPa. It's the crystal's change of volume at a fixed number of sites. An atom's listed neighbours are only its nearest, and may leave out bonds that are over about a tenth longer. So these volumes and the series leave out the new site that a vacancy's atom may take elsewhere, which its formation volume and enthalpy would include. A charged defect's values depend on where its electrons go, and have the Fermi level tied to the valence band's top unless they name the conduction band. Where a strain splits either edge, dipoles and slopes take its mean, while the series takes the highest valence state and the lowest conduction one. Under biaxial strain the crystal is a film on the named plane with a free face, and under uniaxial stress a bar along the named direction with free sides, both by linear elasticity. Slopes are for the printed orientation under each equivalent plane or direction. The series takes at each sign the one that lowers the energy most, as if the defect could turn. Each charge is oriented and turned by itself, so the difference of two charges' printed slopes needn't be a level's. The values hold only for the printed form and its copies under the host's symmetry. Any form on an unlike site or along an unlike bond (basal instead of along c, or the reverse) wasn't strained, though it can lie close in energy and have slopes of the other sign.", "notes": ["At the charge -1: Another spin lay close in the search, so the spin is uncertain.", "By the search it can also take the charge -2, at which it wasn't strained."], "host_crystal": {"space_group": "P6_3mc", "a_b_c_Å": {"HSE06": [3.073, 3.073, 10.056], "DD-r²SCAN": [3.069, 3.069, 10.048], "r²SCAN": [3.078, 3.078, 10.077]}, "volume_per_atom_Å3": {"HSE06": 10.28, "DD-r²SCAN": 10.25, "r²SCAN": 10.33}, "bulk_modulus_GPa": {"HSE06": 233, "DD-r²SCAN": 235, "r²SCAN": 227}, "elastic_constants_in_HSE06_GPa": {"C11": 528, "C12": 115, "C13": 58, "C33": 577, "C44": 171, "C66": 207}, "band_gap_eV": {"HSE06": 3.15, "DD-r²SCAN": 3.51, "r²SCAN": 2.61}, "gap_under_pressure_meV_per_GPa": {"HSE06": 2.4, "DD-r²SCAN": 3.0, "r²SCAN": 2.2, "G₀W₀": 4.4}, "dipole_to_add_per_unit_charge_for_the_conduction_band_in_HSE06_eV": [-2.6, -2.6, 6.7, 0.0, 0.0, 0.0]}, "states": [{"charge": 1, "net_spin_μB": 0, "structure_in_HSE06": {"point_group_within_0.1_Å": "3m", "in_words": "One Al has 3 C at 1.93 Å, and lies 0.16 Å from a site of Si, which in the perfect crystal has 4 neighbours at a mean 1.88 Å. A site of C, which in the perfect crystal has 4 neighbours at a mean 1.88 Å, is empty, with 3 Si at 1.97 Å and 1 Al at 2.04 Å from its middle.", "nearest_atoms_Å": ["Al 0.00 0.00 -1.02", "C -1.62 -0.93 -1.50", "C 1.62 -0.93 -1.50", "C 0.00 1.87 -1.50", "Si 0.00 -1.86 1.69", "Si -1.61 0.93 1.69", "Si 1.61 0.93 1.69"]}, "Bader_charges_and_volumes_in_HSE06": "Al +2.24 e and 5.6 Å³; the perfect host's C -2.87 e and 16.3 Å³; the perfect host's Si +2.87 e and 4.3 Å³", "elastic_dipole_eV": {"HSE06": [4.7, 4.7, -0.9, 0.0, 0.0, 0.0], "DD-r²SCAN": [5.0, 5.0, -0.9, 0.0, 0.0, 0.0], "r²SCAN": [5.2, 5.2, -1.0, 0.0, 0.0, 0.0]}, "relaxation_volume_Å3": {"HSE06": 1.9, "DD-r²SCAN": 2.1, "r²SCAN": 2.2}, "relaxation_volume_with_the_Fermi_level_at_the_conduction_band_Å3": {"HSE06": 2.3, "DD-r²SCAN": 2.5, "r²SCAN": 2.6}, "slopes_of_the_formation_energy": {"meV_per_%_of_biaxial_strain": {"(0 0 1)": {"HSE06": -95, "DD-r²SCAN": -102, "r²SCAN": -106}}, "meV_per_%_of_strain_under_uniaxial_stress": {"[1 0 0], [1 1 0], [0 1 0]": {"HSE06": -38, "DD-r²SCAN": -41, "r²SCAN": -42}}}}, {"charge": 0, "net_spin_μB": 1, "structure_in_HSE06": {"point_group_within_0.04_Å": "m", "in_words": "One Al has 3 C at 1.95 to 1.97 Å, and lies on a site of Si, which in the perfect crystal has 4 neighbours at a mean 1.88 Å. A site of C, which in the perfect crystal has 4 neighbours at a mean 1.88 Å, is empty, with 1 Al at 1.86 Å and 3 Si at 1.89 to 1.98 Å from its middle. The largest moments, in μB, are 0.31 on Si, 0.10 on Si and 0.10 on Si.", "nearest_atoms_Å": ["Al 0.00 0.88 0.30", "Si -1.50 -1.80 0.39", "Si 1.50 -1.80 0.39", "C -1.60 1.80 -0.34", "C 1.60 1.80 -0.34", "Si 0.00 -0.83 -2.28", "C 0.00 0.86 2.27"]}, "Bader_charges_and_volumes_in_HSE06": "Al +2.21 e and 5.6 Å³", "elastic_dipole_eV": {"HSE06": [-3.7, -0.5, 10.2, -3.5, 0.0, 0.0], "DD-r²SCAN": [-3.4, -0.2, 10.5, -3.7, 0.0, 0.0], "r²SCAN": [-2.9, -0.5, 10.2, -3.6, 0.0, 0.0]}, "relaxation_volume_Å3": {"HSE06": 1.4, "DD-r²SCAN": 1.6, "r²SCAN": 1.6}, "slopes_of_the_formation_energy": {"meV_per_%_of_biaxial_strain": {"(0 0 1)": {"HSE06": 62, "DD-r²SCAN": 56, "r²SCAN": 53}}, "meV_per_%_of_strain_under_uniaxial_stress": {"[1 0 0]": {"HSE06": 44, "DD-r²SCAN": 42, "r²SCAN": 36}, "[1 1 0], [0 1 0]": {"HSE06": 15, "DD-r²SCAN": 13, "r²SCAN": 14}}}}, {"charge": -1, "net_spin_μB": 0, "structure_in_HSE06": {"point_group_within_0.1_Å": "m", "in_words": "One Al has 3 C at 1.97 to 2.04 Å, and lies 0.18 Å from a site of Si, which in the perfect crystal has 4 neighbours at a mean 1.88 Å. A site of C, which in the perfect crystal has 4 neighbours at a mean 1.88 Å, is empty, with 1 Al at 1.74 Å and 3 Si at 1.82 to 1.89 Å from its middle.", "nearest_atoms_Å": ["Al 0.00 0.84 0.23", "Si -1.37 -1.79 0.49", "Si 1.37 -1.79 0.49", "Si 0.00 -0.71 -2.12", "C -1.60 1.85 -0.29", "C 1.60 1.85 -0.29", "C 0.00 0.87 2.28"]}, "Bader_charges_and_volumes_in_HSE06": "Al +2.25 e and 5.1 Å³", "elastic_dipole_eV": {"HSE06": [-11.3, -0.1, 14.8, -8.3, 0.0, 0.0], "DD-r²SCAN": [-11.1, 0.2, 15.4, -8.6, 0.0, 0.0], "r²SCAN": [-10.6, -0.6, 15.3, -8.2, 0.0, 0.0]}, "relaxation_volume_Å3": {"HSE06": 0.8, "DD-r²SCAN": 1.1, "r²SCAN": 1.0}, "relaxation_volume_with_the_Fermi_level_at_the_conduction_band_Å3": {"HSE06": 0.5, "DD-r²SCAN": 0.6, "r²SCAN": 0.7}, "slopes_of_the_formation_energy": {"meV_per_%_of_biaxial_strain": {"(0 0 1)": {"HSE06": 144, "DD-r²SCAN": 137, "r²SCAN": 140}}, "meV_per_%_of_strain_under_uniaxial_stress": {"[1 0 0]": {"HSE06": 125, "DD-r²SCAN": 123, "r²SCAN": 116}, "[1 1 0], [0 1 0]": {"HSE06": 23, "DD-r²SCAN": 21, "r²SCAN": 26}}}}], "levels": [{"transition": "(+1/0)", "notes": ["These charges' lowest forms are different centres, on unlike sites, along unlike axes or with their parts exchanged. So this level and its shifts hold only if the defect can move from one to the other."], "above_the_valence_band_eV": {"HSE06": 2.02, "DD-r²SCAN": 2.11, "r²SCAN": 1.59}, "growth_of_its_distance_from_the_valence_band_meV_per_GPa": {"HSE06": -3, "DD-r²SCAN": -3, "r²SCAN": -4}, "growth_of_its_distance_from_the_conduction_band_meV_per_GPa": {"HSE06": 6, "DD-r²SCAN": 6, "r²SCAN": 6}}, {"transition": "(0/-1)", "above_the_valence_band_eV": {"HSE06": 2.43, "DD-r²SCAN": 2.66, "r²SCAN": 2.1}, "growth_of_its_distance_from_the_valence_band_meV_per_GPa": {"HSE06": -4, "DD-r²SCAN": -3, "r²SCAN": -4}, "growth_of_its_distance_from_the_conduction_band_meV_per_GPa": {"HSE06": 6, "DD-r²SCAN": 6, "r²SCAN": 6}}], "agreement_of_the_methods": "Each of the defect's volumes and slopes has 3 methods. Of the 14 that aren't close to zero, they agree on every sign, and their range is a median 12% of the largest size. They agree on the order of the charges' volumes.", "series_in_HSE06": {"hydrostatic_pressure": {"volume_change_%": [-1.5, 0.0, 1.5], "pressure_GPa": [3.6, 0.0, -3.38], "band_gap_eV": [3.154, 3.146, 3.137], "charge_+1": {"change_in_formation_energy_meV": [37, 0, -47], "the_same_at_the_conduction_band_meV": [45, 0, -56], "mean_distance_from_Al_to_its_3_nearest_C_Å": [1.918, 1.926, 1.934], "mean_distance_from_an_empty_site_of_C_to_its_neighbours_Å": [1.969, 1.991, 2.012]}, "charge_0": {"change_in_formation_energy_meV": [25, 0, -36], "mean_distance_from_Al_to_its_3_nearest_C_Å": [1.952, 1.96, 1.968], "mean_distance_from_an_empty_site_of_C_to_its_neighbours_Å": [1.883, 1.903, 1.924]}, "charge_-1": {"change_in_formation_energy_meV": [12, 0, -23], "mean_distance_from_Al_to_its_3_nearest_C_Å": [1.984, 1.993, 2.002], "mean_distance_from_an_empty_site_of_C_to_its_neighbours_Å": [1.801, 1.818, 1.836]}, "(+1/0)_between_different_centres_above_the_valence_band_eV": [2.005, 2.017, 2.028], "(0/-1)_above_the_valence_band_eV": [2.416, 2.428, 2.441]}, "biaxial_strain_on_(0 0 1)": {"strain_%": [-2.0, -1.0, 0.0, 1.0, 2.0], "stress_GPa": [-13.71, -6.58, 0.0, 6.06, 11.62], "volume_change_per_unit_strain": 1.8, "band_gap_eV": [2.986, 3.073, 3.146, 3.145, 3.042], "rise_of_the_valence_top_beyond_its_mean_slope_meV": [14, 3, 0, 62, 158], "charge_+1": {"change_in_formation_energy_meV": [139, 83, 0, -50, -95], "the_same_at_the_conduction_band_meV": [-21, 10, 0, -51, -199], "mean_distance_from_Al_to_its_3_nearest_C_Å": [1.893, 1.909, 1.926, 1.944, 1.962], "mean_distance_from_an_empty_site_of_C_to_its_neighbours_Å": [1.942, 1.965, 1.991, 2.016, 2.04]}, "charge_0": {"change_in_formation_energy_meV": [-205, -82, 0, 42, 43], "mean_distance_from_Al_to_its_3_nearest_C_Å": [1.944, 1.952, 1.96, 1.969, 1.977], "mean_distance_from_an_empty_site_of_C_to_its_neighbours_Å": [1.859, 1.88, 1.903, 1.927, 1.951]}, "charge_-1": {"change_in_formation_energy_meV": [-414, -176, 0, 56, 26], "mean_distance_from_Al_to_its_3_nearest_C_Å": [1.973, 1.983, 1.993, 2.003, 2.011], "mean_distance_from_an_empty_site_of_C_to_its_neighbours_Å": [1.781, 1.799, 1.818, 1.838, 1.858]}, "(+1/0)_between_different_centres_above_the_valence_band_eV": [1.673, 1.851, 2.017, 2.108, 2.154], "(0/-1)_above_the_valence_band_eV": [2.22, 2.335, 2.428, 2.442, 2.412]}, "uniaxial_stress_along_[1 0 0]_unless_another_is_named": {"strain_%": [-1.0, 0.0, 1.0], "stress_GPa": [-5.12, 0.0, 4.87], "volume_change_per_unit_strain": 0.71, "band_gap_eV": [3.04, 3.146, 3.068], "rise_of_the_valence_top_beyond_its_mean_slope_meV": [55, 0, 50], "charge_+1": {"change_in_formation_energy_meV": [84, 0, 3], "the_same_at_the_conduction_band_meV": [-22, 0, -75], "mean_distance_from_Al_to_its_3_nearest_C_Å": [1.919, 1.926, 1.933], "mean_distance_from_an_empty_site_of_C_to_its_neighbours_Å": [1.981, 1.991, 2.001]}, "charge_0": {"direction": ["[1 0 0]", null, "[1 1 0]"], "change_in_formation_energy_meV": [-55, 0, 5], "mean_distance_from_Al_to_its_3_nearest_C_Å": [1.952, 1.96, 1.961], "mean_distance_from_an_empty_site_of_C_to_its_neighbours_Å": [1.894, 1.903, 1.912]}, "charge_-1": {"direction": ["[1 0 0]", null, "[1 1 0]"], "change_in_formation_energy_meV": [-189, 0, -39], "mean_distance_from_Al_to_its_3_nearest_C_Å": [1.986, 1.993, 1.994], "mean_distance_from_an_empty_site_of_C_to_its_neighbours_Å": [1.811, 1.818, 1.826]}, "(+1/0)_between_different_centres_above_the_valence_band_eV": [1.878, 2.017, 2.019], "(0/-1)_above_the_valence_band_eV": [2.294, 2.428, 2.384]}}, "run_times": ["HSE06 relaxation and search for lower states of the perfect supercell, in the DFT code (400 atoms): 36 s on one H200.", "HSE06 relaxation and search for lower states, in the DFT code, 3 runs (399 atoms): 33 to 36 s each on one H100.", "HSE06 relaxations and searches for lower states under strain of the perfect supercell, in the DFT code, 3 runs (400 atoms): 63 to 113 s each on one H200.", "HSE06 relaxations and searches for lower states under strain, in the DFT code, 3 runs (399 atoms): 198 to 245 s each on one H100.", "HSE06 relaxations and searches for lower states under strain of the perfect supercell, in the DFT code (400 atoms): 61 s on one H100.", "DD-r²SCAN relaxation and search for lower states of the perfect supercell, in the DFT code (400 atoms): 45 s on one H100.", "DD-r²SCAN relaxation and search for lower states, in the DFT code, 3 runs (399 atoms): 42 to 58 s each on one H100.", "r²SCAN relaxation and search for lower states of the perfect supercell, in the DFT code (400 atoms): 122 s on 16 vCPUs (AMD EPYC).", "r²SCAN relaxation and search for lower states, in the DFT code, 3 runs (399 atoms): 231 to 291 s each on 16 vCPUs (Intel Xeon 6975P-C, Intel Xeon Platinum 8488C)."]}